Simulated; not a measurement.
{"series": "Adsorption of fluorinating gases on bare AlN(10-10)", "what_changes": "the gas", "about": "These values are gathered from the members' own records, and the series may have further members that aren't given here. A pair of members is compared in the methods that have both. The methods disagree on it if two put it in opposite orders, each by more than any stated margin, and it's otherwise too close to tell if one is within that margin. Signs are counted likewise. A percentage is null where the mean size is within the margin. Agreement between methods doesn't show that they're right.", "quantities": [{"quantity": "adsorption energy, in eV", "methods_and_checks": ["Plane-wave PAW DFT, with one adsorbate in a periodic slab's cell. A learned potential proposed the poses, r²SCAN+rVV10 relaxed the best, and the other functionals took its lowest structure, which they relaxed again on metals and left as it was elsewhere, so another form may be lower in them. Each value is for the lowest structure found in which the adsorbate stays whole, counted from the clean slab and the free adsorbate, and is negative for binding. A member that reacted in every start, or in effect in its lowest structure, is missing. Reactions weren't searched for and no barrier was calculated, so a member with no remark on a lower product may be only metastable too. Members can also differ in their cell, as each one's coverage shows, and unlike surfaces in their slab's thickness and in how fully they're ended."], "members": [{"member": "NF3", "note": "1.1 per nm²; N bonded to the surface's Al at 2.27 Å; the search also met a lower product of a reaction, at -10.72 eV in r²SCAN+rVV10; its class is unchecked against measurements", "r²SCAN+rVV10": -0.54, "rev-vdW-DF2": -0.38, "RPBE-D3": -0.27, "HSE06-D3": -0.47, "ωB97M-V": -0.53}, {"member": "SF6", "note": "1.1 per nm²; F bonded to the surface's Al at 2.13 Å; the search also met a lower product of a reaction, at -5.55 eV in r²SCAN+rVV10; its class is unchecked against measurements", "r²SCAN+rVV10": -0.42, "rev-vdW-DF2": -0.29, "RPBE-D3": -0.26, "HSE06-D3": -0.38, "ωB97M-V": -0.41}], "agreement": {"margin": 0.05, "all methods": {"on_each_member's_sign": {"agree": 2, "disagree": 0}, "on_each_pair's_order": {"agree": 0, "disagree": 0, "too_close_to_tell": 1}}, "rev-vdW-DF2 against r²SCAN+rVV10": {"on_each_member's_sign": {"agree": 2, "disagree": 0}, "on_each_pair's_order": {"agree": 1, "disagree": 0}, "mean_difference": 0.145, "mean_absolute_difference_as_percent_of_the_mean_size": 30.2, "mean_absolute_difference_in_changes_between_members_as_percent_of_their_mean_size": 25.0}, "RPBE-D3 against r²SCAN+rVV10": {"on_each_member's_sign": {"agree": 2, "disagree": 0}, "on_each_pair's_order": {"agree": 0, "disagree": 0, "too_close_to_tell": 1}, "mean_difference": 0.215, "mean_absolute_difference_as_percent_of_the_mean_size": 44.8, "mean_absolute_difference_in_changes_between_members_as_percent_of_their_mean_size": 91.7}, "HSE06-D3 against r²SCAN+rVV10": {"on_each_member's_sign": {"agree": 2, "disagree": 0}, "on_each_pair's_order": {"agree": 1, "disagree": 0}, "mean_difference": 0.055, "mean_absolute_difference_as_percent_of_the_mean_size": 11.5, "mean_absolute_difference_in_changes_between_members_as_percent_of_their_mean_size": 25.0}, "ωB97M-V against r²SCAN+rVV10": {"on_each_member's_sign": {"agree": 2, "disagree": 0}, "on_each_pair's_order": {"agree": 1, "disagree": 0}, "mean_difference": 0.01, "mean_absolute_difference_as_percent_of_the_mean_size": 2.1, "mean_absolute_difference_in_changes_between_members_as_percent_of_their_mean_size": 0.0}}}]}